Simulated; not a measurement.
{"formula": "Ag3SbSe3", "space_group": "P2_1/c", "property": "effective masses", "method": {"name": "r²SCAN without spin–orbit coupling or phonons, as the bare bands' conductivity masses, averaged over each edge's carriers at 300 K", "program": "The DFT code and BoltzTraP2 26.3.1", "known_error": "In our tests against HSE06 with spin–orbit coupling, r²SCAN's mean masses were 8% off for the electrons of 12 semiconductors and 13% off for the holes of nine, which were mostly too light."}, "notes": ["A carrier's mass is the harmonic mean over directions.", "The distance to the next band is the least at one k-point, among the states within 0.1 eV of the edge.", "Coordinates of k are in the reciprocal axes of the conventional cell.", "The remaining notes are on the crystal's structure and ground state.", "r²SCAN puts Cu's and Ag's filled d levels too high, so such a compound's gap is typically 0.6 to 1.1 eV too narrow, and can close."], "caution": "The crystal's structure or ground state is in some doubt; see the notes after the results.", "structure": {"cell": {"a": 7.09, "b": 16.669, "c": 6.519, "beta": 116.44}, "sites": [["Ag", "4e", 0.0325, 0.2401, 0.2999], ["Ag", "4e", 0.0862, 0.6101, 0.5432], ["Ag", "4e", 0.4054, 0.1883, 0.1952], ["Sb", "4e", 0.2984, 0.0521, 0.6734], ["Se", "4e", 0.0515, 0.6363, 0.9592], ["Se", "4e", 0.2726, 0.0511, 0.2589], ["Se", "4e", 0.4539, 0.6716, 0.6299]], "relaxed_in": "r²SCAN", "starting_structure": "a guess, made by putting other elements into another crystal's structure, and relaxing or resizing it with learned potentials"}, "values": {"electron_mass_mₑ": 0.52, "electron_masses_by_direction_mₑ": {"along b": 0.37, "normal to the bc plane": 0.47, "along c": 1.0}, "electron_density_of_states_mass_mₑ": 0.64, "effective_density_of_conduction_states_at_300_K_per_cm3": 1.3e+19, "conduction_bottom_at": "Γ", "distance_to_the_next_conduction_band_eV": 0.26, "hole_mass_mₑ": 1.1, "hole_masses_by_direction_mₑ": {"at 13° from [10−1]": 0.79, "along b": 1.1, "at 7° from [101]": 1.7}, "hole_density_of_states_mass_mₑ": 2.1, "effective_density_of_valence_states_at_300_K_per_cm3": 7.7e+19, "valence_top_at": "near k = (0.27, 0, 0.28)", "distance_to_the_next_valence_band_eV": 0.0}, "ground_state": {"method": "r²SCAN", "program": "dft", "energy_above_hull_meV_per_atom": 0, "magnetic_order": "none"}, "notes_on_the_results": {"notes": ["The remaining notes are on the crystal's structure and ground state.", "Learned potentials relaxed some other structures of this formula and put them higher, and DFT didn't calculate them, so one may still be lower."]}, "run_times": {"this_property": ["r²SCAN single point with band energies, 6 runs (28 atoms, 16 k-points): from 68 s (bands at 33 k-points) to 4.3 min (bands at 255 k-points) on 16 vCPUs, summing to 15 min.", "BoltzTraP2, band interpolation and Boltzmann transport (28 atoms, 10 bands, 728 irreducible k-points): 12 s on 4 vCPUs (Intel Xeon).", "Together these used 4.1 vCPU-hours."]}}